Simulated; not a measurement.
{"property": "nucleation of a metal on a surface: a small cluster, flat against heaped", "metal": "Bi", "atoms": 5, "substrate": "Ru(0001)", "series": ["Bi clusters on Ru(0001), by the number of atoms", "Clusters of 5 atoms on Ru(0001), by the metal", "Clusters of 5 Bi atoms, by the substrate"], "slab": "The slab was cut from the bulk crystal, and its lowest 32 atoms are held. Its cell has 64 atoms.", "method": "Plane-wave PAW DFT, with a dipole correction, a 3×3 k-mesh and 0.15 eV of Gaussian smearing, from which the energies are extrapolated to none. r²SCAN+rVV10 (cutoff 450 eV) chose the structures. RPBE (420 eV) and PBEsol (420 eV) relaxed those again wherever they give a value, with no wider search. Each of these has its own lattice constant, with r²SCAN+rVV10's c/a. In the DFT code each final energy had a search for lower electronic states with collinear spins, which doesn't try every magnetic order. There is no spin–orbit, zero-point or thermal term, and no vibrations were calculated. The free atom is in each method's lowest state, which needn't be the real atom's.", "search": "The learned potentials PET-MAD-S v1.6.0 and PET-OMat-S v1.0.0 (with D3) relaxed 252 random, grown and altered starts, and any that split or came within 4.3 Å of its periodic image was dropped. r²SCAN+rVV10 at 450 eV on a 2×2 k-mesh shifted off Γ began to relax 13 of their low structures, and went on with 6, of which 2 had the full settings. A potential also chose some of the relaxations' steps, but every structure here ends on DFT's own forces (at most 0.06 eV/Å, or 0.08 in the other relaxed methods).", "definitions": "A cluster is heaped if an atom sits on top of others, or stands over 1.2 Å above one and clearly further from the slab, so an upright one counts. Any other is called flat, and can be tilted, puckered or even three-dimensional. Either may be a saddle. One under which a bond of the slab has parted counts apart, as reacted. Reactions, alloying and defects weren't searched for. But for their difference, the energies are of the lower of flat and heaped, and a positive binding is a gain.", "known_errors": "This method missed our own marks against measurements. In r²SCAN+rVV10, dimers' binding on metals had a median error of 47% (0.09 eV; always guessing the measured median gives 34%), too strong in 6 of 14, with the right sign in 10 of 11 changes over 0.1 eV. Lone atoms' binding, nearly all on metals, had a median error of 26% (0.53 eV; always guessing the measured median gives 15%), too strong in 21 of 26, with the right sign in 48 of 62 changes over 0.1 eV. Whether the flat cluster of six is the lower gave the observed wetting in 50 of 59 pairs, and wrongly said 'wets' in 9 and 'does not wet' in 0, while guessing that metals alone are wetted gets 50. No nitride, silica or passivated face was among these. A search of twice the effort from another seed, on 25 random pairs of this sort, ended over 0.1 eV lower for 8 of 129 structures and as much higher for 1 (by at most 1.2 eV, or 11% of that one's binding against free atoms). It found 6 forms that the first hadn't, and missed 3. With a denser mesh (and a metal one layer thicker) or a wider sheet, the binding per atom of 12 clusters of four against free atoms moved by at most 0.09 eV (2%). Heaped less flat moved by at most 0.11 eV (10% of its mean size), but for one case whose new search missed the lowest heap, by 2.0 eV.", "doubts": ["Some of these results are doubtful; see the notes after them."], "energies_eV": {"binding per atom, against lone adatoms": {"r²SCAN+rVV10": 0.02, "RPBE": -0.01, "PBEsol": 0.04}, "binding of the last atom, against a lone adatom": {"r²SCAN+rVV10": -0.09, "RPBE": -0.16, "PBEsol": -0.05}, "binding per atom, against free atoms": {"r²SCAN+rVV10": 4.32, "RPBE": 3.59, "PBEsol": 4.61}, "binding against two clusters, of 3 and 2 atoms": {"r²SCAN+rVV10": -0.16, "RPBE": -0.26, "PBEsol": -0.14}}, "agreement_on_the_sign": {"binding per atom, against lone adatoms": "too close to tell, as a value is within 0.04 eV of zero"}, "forms_not_found": {"heaped": "Of the heaped structures that r²SCAN+rVV10 followed, 2 came too near its periodic image."}, "structures_in_r²SCAN+rVV10": {"surface_cell_ang": [[10.79, 0.0], [5.39, 9.34]], "flat": {"shape": "planar", "raised_atoms": 0, "distances_between_neighbours_ang": [3.3, 3.38, 3.39, 3.43, 3.9], "each_atom's_nearest_in_the_slab_ang": ["Ru 2.68, Ru 2.82, Ru 2.84", "Ru 2.70, Ru 2.76, Ru 2.82", "Ru 2.67, Ru 2.80, Ru 2.90", "Ru 2.70, Ru 2.80, Ru 2.82", "Ru 2.68, Ru 2.72, Ru 2.95"], "heights_over_the_clean_slab's_highest_atom_but_H_ang": [2.31, 2.29, 2.32, 2.32, 2.29], "largest_move_of_a_slab_atom_but_H_ang": 0.07, "bader_charge_e": 0.91, "atoms'_Hirshfeld_moments_muB": [0.0, 0.0, 0.0, 0.0, 0.0], "moment_of_the_cell_muB": 0.0, "work_function_eV": 4.23, "binding_within_the_cluster_lifted_off_and_frozen_eV": 4.81, "binding_of_that_frozen_cluster_to_the_slab_eV": 16.8, "distance_to_its_periodic_image_ang": 4.9, "atoms_from_its_middle_ang": ["Bi 2.60 -0.89 0.00", "Bi 2.45 2.49 -0.01", "Bi -3.32 -0.86 0.01", "Bi -0.34 -2.56 0.01", "Bi -1.39 1.82 -0.01"], "nearest_slab_atoms_ang": ["Ru -4.40 -1.60 -2.31", "Ru 3.77 -1.60 -2.30", "Ru -1.67 3.16 -2.32", "Ru -0.31 -3.93 -2.31", "Ru 3.75 3.11 -2.30", "Ru -0.31 0.77 -2.28", "Ru 1.02 3.11 -2.29", "Ru -1.66 -1.58 -2.25", "Ru -3.02 0.79 -2.24", "Ru 1.01 -1.56 -2.26", "Ru 2.37 0.78 -2.26"]}}, "lone_adatom": {"binding_against_the_free_atom_eV": {"r²SCAN+rVV10": 4.3, "RPBE": 3.6, "PBEsol": 4.57}, "in_r²SCAN+rVV10": {"each_atom's_nearest_in_the_slab_ang": ["Ru 2.73, Ru 2.73, Ru 2.73"], "heights_over_the_clean_slab's_highest_atom_but_H_ang": [2.21], "largest_move_of_a_slab_atom_but_H_ang": 0.08, "bader_charge_e": 0.24, "atoms'_Hirshfeld_moments_muB": [0.0], "moment_of_the_cell_muB": 0.0, "work_function_eV": 4.86}}, "free_atom's_unpaired_electrons": {"r²SCAN+rVV10": 3.0, "RPBE": 3.0, "PBEsol": 3.0}, "clean_slab_in_r²SCAN+rVV10": {"work_function_eV": 5.15}, "other_runs": "Those of the lone adatom, the clean slab and the other references are in this pair's record of two atoms, and each smaller cluster's in its own.", "notes_on_the_results": {"doubts": ["With 4 Bi a learned potential gave a lower structure that came too near its periodic image, such as an endless chain, so a larger cell may hold a lower and longer shape."]}, "run_times": ["search for a cluster's structures on the learned potential PET-MAD-S v1.6.0 (69 atoms): 627 s on 8 vCPUs (AMD EPYC).", "search for a cluster's structures on the learned potential PET-OMat-S v1.0.0 (69 atoms): 311 s on 8 vCPUs (AMD EPYC).", "r²SCAN+rVV10 points of a first look at a cluster (first steps chosen on PET-MAD-S v1.6.0, corrected to them), in the DFT code, 5 runs (69 atoms): 66 to 170 s each on 8 vCPUs (AMD EPYC, Intel Xeon).", "r²SCAN+rVV10 points of a first look at a cluster (first steps chosen on PET-OMat-S v1.0.0, corrected to them), in the DFT code, 8 runs (69 atoms): 59 to 103 s each on 8 vCPUs (AMD EPYC, Intel Xeon).", "r²SCAN+rVV10 points that relax a cluster (first steps chosen on PET-MAD-S v1.6.0, corrected to them), in the DFT code (69 atoms): 251 s on 8 vCPUs (AMD EPYC).", "r²SCAN+rVV10 points that relax a cluster (first steps chosen on PET-OMat-S v1.0.0, corrected to them), in the DFT code (69 atoms): 283 s on 8 vCPUs (AMD EPYC).", "r²SCAN+rVV10 points that relax a cluster, with the search for lower states (first steps chosen on PET-MAD-S v1.6.0, corrected to them), in the DFT code, 2 runs (69 atoms): 1,801 to 2,120 s each on 16 vCPUs (Intel Xeon, Intel Xeon 6975P-C).", "RPBE points that relax a cluster, with the search for lower states (first steps chosen on PET-MAD-S v1.6.0, corrected to them), in the DFT code (69 atoms): 314 s on 16 vCPUs (AMD EPYC).", "PBEsol points that relax a cluster, with the search for lower states (first steps chosen on PET-MAD-S v1.6.0, corrected to them), in the DFT code (69 atoms): 240 s on 16 vCPUs (AMD EPYC).", "r²SCAN+rVV10 single points of a cluster lifted off its slab, with the search for lower states, in the DFT code (5 atoms): 450 s on 8 vCPUs (Intel Xeon)."]}